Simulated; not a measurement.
{"series": "The ideal strength of C11b crystals in shear on (0 1 1) along [1 0 0]", "what_changes": "the crystal", "about": "These values are gathered from the members' own records, and the series may have further members that aren't given here. A pair of members is compared in the methods that have both. The methods disagree on it if two put it in opposite orders, each by more than any stated margin, and it's otherwise too close to tell if one is within that margin. Signs are counted likewise. A percentage is null where the mean size is within the margin. Agreement between methods doesn't show that they're right.", "quantities": [{"quantity": "the peak stress, in GPa", "methods_and_checks": ["The ideal strength is the first peak of the true stress against the engineering strain, along a path that keeps the cell's periodicity and the symmetry that the load leaves. It is an upper bound for a crystal with no defects, and real ones usually fail far below it. Each functional followed its own path in VASP 6.6.1 (a patched build). On the cases calculated so far, the main method missed its check against published measurements, most of them taken from abstracts or at second hand: a crystal's lowest limit in shear differed from the stress at an indenter's first pop-in by 38% (1.9 GPa) at the median of 22 crystals, and was the higher in 12, and the order was right in 83% of the pairs whose measurements differ by over 30%."], "members": [{"member": "C11b MoSi2", "note": "In r²SCAN the path becomes unstable at about 16.8% strain and 27.3 GPa, which is 98% of its highest stress, by a soft phonon at q = (0, 0.5, 0.5). Beyond that the crystal would leave this path. It may fail there, or turn into a less symmetric form that carries more, which wasn't followed.", "r2SCAN": 27.9, "PBEsol": 27.6, "RPBE": 24.7}, {"member": "C11b WSi2", "note": "In r²SCAN the path becomes unstable at about 16.5% strain and 27.8 GPa, which is 98% of its highest stress, by a soft phonon at q = (0, 0.5, 0.5). Beyond that the crystal would leave this path. It may fail there, or turn into a less symmetric form that carries more, which wasn't followed.", "r2SCAN": 28.5, "PBEsol": 27.8, "RPBE": 24.9}], "agreement": {"margin": 0.2, "all methods": {"on_each_member's_sign": {"agree": 2, "disagree": 0}, "on_each_pair's_order": {"agree": 0, "disagree": 0, "too_close_to_tell": 1}}, "PBEsol against r2SCAN": {"on_each_member's_sign": {"agree": 2, "disagree": 0}, "on_each_pair's_order": {"agree": 0, "disagree": 0, "too_close_to_tell": 1}, "mean_difference": -0.5, "mean_absolute_difference_as_percent_of_the_mean_size": 1.8, "mean_absolute_difference_in_changes_between_members_as_percent_of_their_mean_size": 66.7}, "RPBE against r2SCAN": {"on_each_member's_sign": {"agree": 2, "disagree": 0}, "on_each_pair's_order": {"agree": 0, "disagree": 0, "too_close_to_tell": 1}, "mean_difference": -3.4, "mean_absolute_difference_as_percent_of_the_mean_size": 12.1, "mean_absolute_difference_in_changes_between_members_as_percent_of_their_mean_size": 66.7}}}, {"quantity": "the strain at the peak, in per cent", "methods_and_checks": ["The ideal strength is the first peak of the true stress against the engineering strain, along a path that keeps the cell's periodicity and the symmetry that the load leaves. It is an upper bound for a crystal with no defects, and real ones usually fail far below it. Each functional followed its own path in VASP 6.6.1 (a patched build). On the cases calculated so far, the main method missed its check against published measurements, most of them taken from abstracts or at second hand: a crystal's lowest limit in shear differed from the stress at an indenter's first pop-in by 38% (1.9 GPa) at the median of 22 crystals, and was the higher in 12, and the order was right in 83% of the pairs whose measurements differ by over 30%."], "members": [{"member": "C11b MoSi2", "note": "In r²SCAN the path becomes unstable at about 16.8% strain and 27.3 GPa, which is 98% of its highest stress, by a soft phonon at q = (0, 0.5, 0.5). Beyond that the crystal would leave this path. It may fail there, or turn into a less symmetric form that carries more, which wasn't followed.", "r2SCAN": 17.5, "PBEsol": 18.5, "RPBE": 17.5}, {"member": "C11b WSi2", "note": "In r²SCAN the path becomes unstable at about 16.5% strain and 27.8 GPa, which is 98% of its highest stress, by a soft phonon at q = (0, 0.5, 0.5). Beyond that the crystal would leave this path. It may fail there, or turn into a less symmetric form that carries more, which wasn't followed.", "r2SCAN": 17.5, "PBEsol": 17.5, "RPBE": 17.5}], "agreement": {"margin": 2.0, "all methods": {"on_each_member's_sign": {"agree": 2, "disagree": 0}, "on_each_pair's_order": {"agree": 0, "disagree": 0, "too_close_to_tell": 1}}, "PBEsol against r2SCAN": {"on_each_member's_sign": {"agree": 2, "disagree": 0}, "on_each_pair's_order": {"agree": 0, "disagree": 0, "too_close_to_tell": 1}, "mean_difference": 0.5, "mean_absolute_difference_as_percent_of_the_mean_size": 2.9, "mean_absolute_difference_in_changes_between_members_as_percent_of_their_mean_size": null}, "RPBE against r2SCAN": {"on_each_member's_sign": {"agree": 2, "disagree": 0}, "on_each_pair's_order": {"agree": 0, "disagree": 0, "too_close_to_tell": 1}, "mean_difference": 0.0, "mean_absolute_difference_as_percent_of_the_mean_size": 0.0, "mean_absolute_difference_in_changes_between_members_as_percent_of_their_mean_size": null}}}]}